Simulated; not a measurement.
{"formula": "MgSb", "space_group": "Pbca", "property": "band gap", "method": {"name": "HSE06, without phonons or spin–orbit coupling, but for the values that name the coupling", "program": "dft", "known_error": "In our tests on 150 semiconductors to which it gave 1 to 4 eV, HSE06 missed the measured gap by 0.3 eV on average, and was up to about 1 eV too narrow in ionic ones."}, "notes": ["HSE06's band edges were sought on its k-mesh, at points where the ground state's bands lie at or near their edges, and where its own levels pointed to a narrower gap. So a place that symmetry doesn't fix is usually taken from those bands, and is only rough.", "The change that spin–orbit coupling makes to the gap is from HSE06 made self-consistent with it.", "Coordinates of k are in the reciprocal axes of the conventional cell."], "structure": {"cell": {"a": 6.295, "b": 8.444, "c": 8.501}, "sites": [["Mg", "8c", 0.0302, 0.1227, 0.1439], ["Sb", "8c", 0.1534, 0.5742, 0.9016]], "relaxed_in": "r²SCAN+rVV10", "starting_structure": "a guess, made by putting other elements into another crystal's structure, and relaxing or resizing it with learned potentials"}, "values": {"band_gap_eV": 1.32, "gap_type": "indirect", "valence_top_at": "zone-boundary point k = (0.5, 0, 0)", "conduction_bottom_at": "near k = (0.27, 0.27, 0.11)", "least_direct_gap_eV": 1.61, "least_direct_gap_at": "near k = (0.33, 0.19, 0.11)", "band_gap_with_spin_orbit_eV": 1.28, "least_direct_gap_with_spin_orbit_eV": 1.54}, "ground_state": {"method": "r²SCAN+rVV10", "program": "dft", "energy_above_hull_meV_per_atom": 44, "band_gap_eV": 1.15, "band_gap_with_spin_orbit_eV": 1.11, "magnetic_order": "none"}, "run_times": {"this_property": ["HSE06 single point with band energies (16 atoms, 54 k-points, bands at 8 k-points): 41 s on 32 vCPUs (AMD EPYC).", "HSE06 single point with band energies (16 atoms, 12 k-points, bands at 3 k-points): 26 s on 16 vCPUs (AMD EPYC).", "HSE06+SOC single point with band energies (16 atoms, 12 k-points, bands at 3 k-points): 1.9 min on 32 vCPUs (AMD EPYC).", "Together these used 89 vCPU-minutes."]}}